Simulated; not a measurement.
{"formula": "Pd5Pt", "space_group": "C2/m", "property": "orbital make-up of the electronic states", "method": {"name": "r²SCAN, with Löwdin's projections of the states", "program": "our DFT code", "known_error": "In our tests on 61 crystals, our DFT code and VASP agreed within 0.05 eV on a centre and 1 point on a share nine times in ten, but another choice of orbitals often changes a share by 10 to 60% of itself, and typically moves a centre by 0.1 eV, or by 0.3 for an early metal's d and 0.7 for a metal's p."}, "notes": ["Our DFT code projects the states on free atoms' orbitals, made orthogonal by Löwdin's method, and our own script averages over energy, so counts and shares are approximate.", "A shell's centre is the mean energy of the middle 80% of its filled states, over all its element's atoms, and its marks are the means around their 10% and 90% points. Its count includes its share of the bonds, so a formally empty shell has one too.", "Energies are from the Fermi level, and states are counted down to −12 eV. A shell may have gaps between its marks, so its centre is a mean and needn't be a level. Weight in a distant band can pull a mark far out, and the centre too.", "Densities of states are of both spins, and are converged to about 5%, except beside narrow peaks and in dips. Those at the Fermi level are averaged over about 0.1 eV, so beside a steep edge they take in its tail.", "The rest of the states lies in shells that aren't named, such as most elements' outer s, or in no orbital, as between the atoms. Most metals' empty p shells aren't projected on, so their neighbours' counts and shares take in part of that weight.", "These states are calculated without spin–orbit coupling, which would split Pt 5d.", "The remaining notes are on the crystal's structure and ground state.", "The magnetic orders were compared without spin–orbit coupling, which is strong on Pt, and can change which is lowest."], "caution": "The crystal's structure or ground state is in some doubt; see the notes after the results.", "values": {"filled_shells": {"Pd 4d": {"electrons_per_atom": 9.2, "centre_eV": -2.67, "lower_mark_eV": -4.9, "upper_mark_eV": -0.6}, "Pt 5d": {"electrons_per_atom": 8.9, "centre_eV": -3.02, "lower_mark_eV": -5.1, "upper_mark_eV": -0.5}}, "states_at_the_fermi_level_per_eV_per_atom": 1.39, "mean_states_per_eV_per_atom_in_ranges_from_the_fermi_level": {"−1.5 to 0 eV": 1.68, "−0.3 to 0 eV": 1.52, "0 to 0.3 eV": 1.14, "0 to 1.5 eV": 0.49}, "shares_at_the_fermi_level_percent": {"Pd 4d": 78, "Pt 5d": 16, "the rest": 5}, "states_at_the_fermi_level_per_eV_per_atom_of_its_element": {"Pd 4d": 1.3, "Pt 5d": 1.34}}, "structure": {"cell": {"a": 4.797, "b": 8.311, "c": 4.792, "beta": 109.36}, "sites": [["Pd", "2a", 0, 0, 0], ["Pd", "4g", 0, 0.3346, 0], ["Pd", "4h", 0, 0.1671, 0.5], ["Pt", "2d", 0, 0.5, 0.5]], "relaxed_in": "r²SCAN", "starting_structure": "a guess, made by putting other elements into another crystal's structure, and relaxing or resizing it with learned potentials"}, "ground_state": {"method": "r²SCAN", "program": "our DFT code", "energy_above_hull_meV_per_atom": 2, "magnetic_order": "ferromagnetic"}, "notes_on_the_results": {"notes": ["Within 1.5 eV of the Fermi level the density of states, per eV and atom and averaged over about 0.1 eV, is highest (2.02) at −0.45 eV. Within 1.5 eV of the Fermi level it is lowest (0.22) at +1.00 eV.", "The remaining notes are on the crystal's structure and ground state.", "DFT often gives a metal weak moments that the real one lacks, so this one's may not be real.", "Spin–orbit coupling takes the ground state's density of states at the Fermi level from 1.39 to 1.66 per eV per atom. So large a change may come from a sharp peak, and is then unreliable.", "Spin–orbit coupling takes the ground state's largest spin moment from 0.51 to 0.35 μB."]}, "run_times": {"this_property": ["Our DFT code, r²SCAN single point with density of states, 2 runs (6 atoms, 4,335-point k-mesh for the density of states, spin-polarised): 61 s (648 k-points) and 1.7 min (2,352 k-points) on 16 vCPUs (AMD EPYC)."]}}